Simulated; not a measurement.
{"formula": "Ba2GaAsTe5", "space_group": "Pnma", "property": "Bader charges", "method": {"name": "r²SCAN+rVV10, with Bader's analysis of the density", "program": "our DFT code", "known_error": "In our tests on over 100 crystals, our DFT code's and VASP's mean charges of an element differed by 0.01 e in the median, and by about 0.3 e at most, in perchlorates, where our DFT code's match a calculation with all the electrons."}, "notes": ["Sites are numbered by element in the order of the structure's list, and are given only where an element's atoms differ by 0.05 e or more.", "A Bader charge is not an oxidation state: in a salt it's usually smaller, and in an alloy it also counts how the atoms share the space.", "Our own script averages the atoms' charges, and gives any maximum of the density on a bond between two like atoms of a non-metal or metalloid to those atoms.", "The values leave out spin–orbit coupling.", "The remaining notes are on the crystal's structure and ground state.", "The gap in r²SCAN+rVV10 is typically 20 to 30% too narrow, by our tests.", "With spin–orbit coupling a gap in r²SCAN+rVV10 is usually too narrow, so it needn't be nearer the real one than the gap without."], "caution": "The crystal's structure or ground state is in some doubt; see the notes after the results.", "structure": {"cell": {"a": 13.58, "b": 9.47, "c": 9.775}, "sites": [["Ba", "8d", 0.1745, 0.0069, 0.1296], ["Ga", "4c", 0.4017, 0.25, 0.3394], ["As", "4c", 0.4629, 0.25, 0.992], ["Te", "4c", 0.0121, 0.25, 0.9453], ["Te", "4c", 0.2161, 0.25, 0.4017], ["Te", "4c", 0.2834, 0.25, 0.8928], ["Te", "8d", 0.0563, 0.5377, 0.6721]], "relaxed_in": "r²SCAN+rVV10", "starting_structure": "a guess, made by putting other elements into another crystal's structure, and relaxing or resizing it with learned potentials"}, "values": {"mean_charges_e": {"Ba": 1.43, "Ga": 0.62, "As": 0.13, "Te": -0.72}, "charges_of_unlike_sites_e": {"Te1": -0.94, "Te2": -0.96, "Te3": -0.75, "Te4": -0.48}, "mean_basin_volumes_Å3": {"Ba": 28.9, "Ga": 17.0, "As": 23.8, "Te": 43.1}}, "ground_state": {"method": "r²SCAN+rVV10", "program": "our DFT code", "energy_above_hull_meV_per_atom": 0, "magnetic_order": "none"}, "notes_on_the_results": {"notes": ["The remaining notes are on the crystal's structure and ground state.", "The ground state's band edges weren't searched for again with spin–orbit coupling, so its gap with that may be too wide."]}, "run_times": {"this_property": ["Our DFT code, r²SCAN+rVV10 single point with Bader charges (36 atoms, 36 k-points): 91 s on 16 vCPUs (Intel Xeon)."]}}